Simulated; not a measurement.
{"series": "The size of Sn on a site of Hf in crystals with a gap, at the charge +1", "what_changes": "the host", "about": "These values are gathered from the members' own records, and the series may have further members that aren't given here. A pair of members is compared in the methods that have both. The methods disagree on it if two put it in opposite orders, each by more than any stated margin, and it's otherwise too close to tell if one is within that margin. Signs are counted likewise. A percentage is null where the mean size is within the margin. Agreement between methods doesn't show that they're right.", "quantities": [{"quantity": "the relaxation volume with the Fermi level tied to the conduction band's edge, in Å³", "methods_and_checks": ["Plane-wave PAW DFT, from supercells' stresses, with each method on its own lattice. Against measurements, and as a share of their mean size, HSE06 missed the volumes of 12 dopants in Si, Ge, GaAs and diamond by 20% on average, the pressure shifts of 16 levels in Si, Ge, GaAs and InP by 19%, and the traceless dipoles of 6 defects in Si and diamond by 26%, with every clear sign right. Most of those levels' shifts are largely the band's own. No other host was checked, and so no oxide or nitride."], "members": [{"member": "monoclinic HfO2", "HSE06": 1.1, "DD-r²SCAN": 1.6, "HSEsol": 1.9}, {"member": "zircon-type HfSiO4", "HSE06": 3.8, "DD-r²SCAN": 3.5, "HSEsol": 3.3}], "agreement": {"margin": 0.7, "all methods": {"on_each_member's_sign": {"agree": 2, "disagree": 0}, "on_each_pair's_order": {"agree": 1, "disagree": 0}}, "DD-r²SCAN against HSE06": {"on_each_member's_sign": {"agree": 2, "disagree": 0}, "on_each_pair's_order": {"agree": 1, "disagree": 0}, "mean_difference": 0.1, "mean_absolute_difference_as_percent_of_the_mean_size": 16.3, "mean_absolute_difference_in_changes_between_members_as_percent_of_their_mean_size": 29.6}, "HSEsol against HSE06": {"on_each_member's_sign": {"agree": 2, "disagree": 0}, "on_each_pair's_order": {"agree": 1, "disagree": 0}, "mean_difference": 0.15, "mean_absolute_difference_as_percent_of_the_mean_size": 26.5, "mean_absolute_difference_in_changes_between_members_as_percent_of_their_mean_size": 48.1}}}]}